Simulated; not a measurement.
{"material": "P-31m BaSb₂O₆(10-12) on Fd-3m Si(100)", "family": "junctions of semiconductors and insulators", "design": {"substrate": "Si", "film": "BaSb2O6", "fit": 1}, "method": "One abrupt interface between two stoichiometric slabs in vacuum, at 0 K, with the film strained to the substrate. Indices are on the axes of each space group's standard setting. Each crystal was relaxed beforehand in r²SCAN+rVV10 in VASP. The learned potential PET-MAD ranked its faces and endings, and with D3 chose the arrangement, and but for magnetic metals and some other magnets set the film's thinning and inner displacements and each slab's far face, which DFT holds as they are. r²SCAN+rVV10 in our DFT code (PAW, 480 eV, dipole correction) relaxed up to 6 Å on each side of the interface, and the same atoms of each slab alone, for up to three pairs of endings. The values are those of the pair with the highest work of separation less the cost of its two cuts, which is the potential's less what the bare slabs gain in DFT. Band edges are those of the unstrained bulk crystals in HSE06, plus any spin–orbit shift from r²SCAN in VASP, lined up by the atoms' potentials in each slab's middle, and followed to the interface along any field there.", "check_against_measurements": {"summary": "The valence offsets were compared with published measurements on 103 pairs, whatever face was measured, and the conduction offsets on 40, many of them derived from measured gaps. They were 0.91 and 0.93 eV off (root mean square). Half of the valence offsets were within 0.38 eV, but 19 missed by over 1 eV, and the worst by 3.9 eV. Sorted afterwards, those with a face that is said to be made neutral by a partly filled plane, or with a warning of a field, did no better than predicting no change, and those with a gap of over 6 eV were about 1.2 eV off. The work and the dipole are unchecked. About a fifth of the library was added after this comparison: most of its magnets, ordered alloys and semimetals, every crystal of over 24 atoms, and those with Pr, Nd or a noble gas.", "properties": {"valence offset": {"bar": "missed, with a mean error in a change of 0.92 eV, against a bar of 0.35 and 1.76 for predicting no change", "least_change_taken_as_resolved": "0.95 eV"}, "conduction offset": {"bar": "missed, with a mean error in a change of 0.70 eV, against a bar of 0.35 and 1.42 for predicting no change", "least_change_taken_as_resolved": "0.95 eV"}}}, "known_limit": "Our DFT code often warns that a k-mesh, which is shifted off Γ, lacks the crystal's symmetry. For 107 bulk crystals with that warning, the HSE06 gaps were within 0.1 eV of VASP's. Its effect on the slabs is untested.", "warnings": ["Nothing tests how far the two crystals would react in time, or whether this interface could be grown. Other faces, endings or oxygen contents can give very different values."], "caution": "Some of these results are doubtful; see the notes after them.", "substrate": {"formula": "Si", "space_group": "Fd-3m", "lattice_lengths_A": [5.431, 5.431, 5.431], "face": "(100)", "cells_in_the_ending": 1, "outer_planes_before_relaxing": "Si, Si at 1.4 Å, Si at 2.7 Å", "hse06_gap_eV": 1.12, "r2scan_rvv10_gap_without_spin_orbit_coupling_eV": 0.72, "spin_orbit_coupling_included": false, "bare_ionisation_energy_eV": 5.03, "bare_electron_affinity_eV": 3.92}, "film": {"formula": "BaSb2O6", "space_group": "P-31m", "lattice_lengths_A": [5.313, 5.313, 5.758], "face": "(10-12)", "cells_in_the_ending": 1, "outer_planes_before_relaxing": "SbO, O at 0.4 Å, BaO₂ at 1.0 Å, SbO at 1.6 Å", "on_the_relaxed_bare_face": "each element's outermost atom lies at a depth of 0.0 Å for O, 0.8 Å for Sb and 1.2 Å for Ba", "note": "The lattice lengths are the unstrained crystal's, and the bare levels the strained film's.", "hse06_gap_eV": 4.87, "r2scan_rvv10_gap_without_spin_orbit_coupling_eV": 3.77, "spin_orbit_coupling_included": true, "bare_ionisation_energy_eV": 8.58, "bare_electron_affinity_eV": 3.71}, "fit": "1 cell of BaSb₂O₆(10-12) on 4 of Si(100), with [1-210] along [001], in 59.0 Å² and 148 atoms; the film is strained by +2.2% and +0.1% in the plane and −1.0% along its normal", "values": {"valence_offset_eV": -3.76, "conduction_offset_eV": -0.01, "work_of_separation_J_per_m2": 2.29, "shortest_distance_across_A": 1.65, "interface_dipole_eV": -0.21, "alignment": "between types I and II, as the two conduction edges are nearly level"}, "standard_errors": {}, "definitions": {"valence_offset_eV": "The film's valence edge less the substrate's.", "conduction_offset_eV": "The film's conduction edge less the substrate's.", "work_of_separation_J_per_m2": "The energy to part the interface into two relaxed slabs, with the film still strained.", "shortest_distance_across_A": "The shortest distance between an atom of the substrate and one of the film.", "interface_dipole_eV": "How far joining raises the film's levels against the substrate's, from where a common vacuum level puts them."}, "search": ["the learned potential PET-MAD, with D3's dispersion, relaxed 32 placings, and has a work of separation of 2.41 J/m² for this one", "Si ends, before relaxing and in one cell of its face, in Si, Si at 1.4 Å, Si at 2.7 Å", "BaSb₂O₆ ends, before relaxing and in one cell of its face, in SbO, O at 0.4 Å, BaO₂ at 1.0 Å, SbO at 1.6 Å", "the far face of Si, away from the interface, is capped with hydrogen, which the count of atoms includes"], "other_endings": [], "bonding": "shortest distance across 1.65 Å (O–Si, the film's atom first); contacts within 1.17 times their covalent radii and 0.7 Å of both atoms' shortest: O–Si 6.8 per nm² at 1.65–1.72 Å, Sb–Si 1.7 per nm² at 2.78 Å, Ba–Si 1.7 per nm² at 3.08 Å", "structure": {"cell_A": [[3.84, 3.84, 0.0], [-7.681, 7.681, 0.0], [0.0, 0.0, 56.0]], "symbols": "Si Si Si Si Si Si Si Si Si Si Si Si Si Si Si Si Si H H Si Si Si Si Si Si Si Si Si Si Si Si Si Si Si Si Si H H Si Si Si Si Si Si Si Si Si Si Si Si Si Si Si Si Si H H Si Si Si Si Si Si Si Si Si Si Si Si Si Si Si Si Si H H O Sb O O Ba O O Sb O O Sb O O Ba O O Sb O O Sb O O Ba O O Sb O O Sb O O Ba O O Sb O O Sb O O Ba O O Sb O O Sb O O Ba O O Sb O O Sb O O Ba O O Sb O O Sb O O Ba O O Sb O", "substrate_atoms": 76, "positions_from_the_learned_potential_A": [[-1.92, 6.06, 7.95], [-3.84, 5.74, 9.25], [0.0, 7.66, 10.6], [-1.92, 3.84, 11.96], [-1.92, 5.76, 13.31], [-3.84, 5.76, 14.67], [-3.84, 3.84, 16.03], [-1.92, 3.84, 17.39], [-1.92, 5.76, 18.74], [-3.84, 5.76, 20.1], [-3.84, 3.84, 21.46], [-1.92, 3.84, 22.82], [-1.92, 5.76, 24.17], [-3.86, 5.78, 25.57], [0.01, 7.61, 26.85], [-1.92, 3.94, 28.26], [-2.69, 5.81, 29.51], [-1.93, 7.53, 7.73], [-1.92, 5.5, 6.58], [-5.76, 6.06, 7.95], [-3.84, 9.58, 9.25], [-3.84, 7.66, 10.6], [-1.92, 7.68, 11.96], [-5.76, 5.76, 13.31], [-3.84, 9.6, 14.67], [-3.84, 7.68, 16.03], [-1.92, 7.68, 17.39], [-5.76, 5.76, 18.74], [-3.84, 9.6, 20.1], [-3.84, 7.68, 21.46], [-1.92, 7.68, 22.82], [-5.76, 5.76, 24.17], [-3.85, 9.6, 25.49], [-3.92, 7.76, 26.92], [-1.94, 7.61, 28.17], [-5.07, 5.65, 29.31], [-5.77, 7.53, 7.73], [-1.92, 9.34, 6.58], [1.92, 2.22, 7.95], [-0.0, 1.9, 9.25], [-3.84, 11.5, 10.6], [-5.76, 7.68, 11.96], [-5.76, 9.6, 13.31], [0.0, 1.92, 14.67], [0.0, 0.0, 16.03], [-5.76, 7.68, 17.39], [-5.76, 9.6, 18.74], [0.0, 1.92, 20.1], [-7.68, 7.68, 21.46], [-5.76, 7.68, 22.82], [-5.76, 9.6, 24.17], [-0.0, 1.92, 25.57], [-3.86, 11.47, 26.87], [-5.86, 7.66, 28.36], [0.52, 1.11, 30.18], [1.91, 3.69, 7.73], [-5.76, 9.34, 6.58], [-1.92, 2.22, 7.95], [-0.0, 5.74, 9.25], [0.0, 3.82, 10.6], [1.92, 3.84, 11.96], [1.92, 5.76, 13.31], [0.0, 5.76, 14.67], [0.0, 3.84, 16.03], [1.92, 3.84, 17.39], [-1.92, 1.92, 18.74], [0.0, 5.76, 20.1], [0.0, 3.84, 21.46], [1.92, 3.84, 22.82], [1.92, 5.76, 24.17], [0.02, 5.73, 25.49], [0.04, 3.88, 26.93], [1.96, 3.7, 28.29], [-1.38, 1.92, 29.17], [-1.93, 3.69, 7.73], [1.92, 5.5, 6.58], [-1.52, 2.67, 49.22], [0.11, 1.76, 48.66], [-5.89, 9.3, 49.42], [-1.19, 5.54, 48.44], [-4.96, 7.01, 48.19], [3.76, 3.89, 47.93], [-3.78, 4.33, 47.88], [-1.84, 3.87, 47.59], [-0.02, 2.99, 47.15], [-2.63, 7.62, 46.95], [-0.83, 6.68, 46.86], [1.11, 6.26, 46.53], [-5.85, 6.36, 45.92], [2.14, 3.84, 45.87], [-1.51, 5.0, 45.96], [-4.6, 8.91, 45.41], [-2.66, 8.47, 45.13], [-0.88, 7.6, 45.06], [0.43, 0.68, 44.44], [-5.47, 7.46, 44.3], [-3.54, 7.02, 44.05], [0.96, 3.36, 43.52], [-2.57, 4.54, 43.5], [-2.25, 9.57, 43.49], [-1.59, 2.08, 42.96], [0.35, 1.63, 42.69], [-5.55, 8.41, 42.56], [-0.42, 5.37, 42.03], [1.36, 4.46, 41.9], [3.3, 4.02, 41.63], [-3.72, 4.2, 41.1], [-3.41, 9.22, 41.09], [0.75, 2.73, 41.07], [-2.43, 6.76, 40.55], [-0.49, 6.31, 40.28], [1.29, 5.41, 40.14], [-5.1, 6.21, 39.62], [-3.32, 5.3, 39.48], [-1.38, 4.86, 39.21], [-4.56, 8.88, 38.69], [-0.41, 2.38, 38.67], [-0.09, 7.41, 38.65], [-7.11, 7.6, 38.13], [-5.17, 7.15, 37.86], [-3.39, 6.25, 37.72], [1.74, 3.21, 37.2], [-4.16, 9.98, 37.06], [-2.22, 9.54, 36.8], [-1.56, 2.04, 36.27], [-1.25, 7.06, 36.25], [-4.77, 8.25, 36.24], [-0.26, 4.61, 35.68], [1.68, 4.14, 35.46], [-4.23, 10.92, 35.28], [-2.93, 4.03, 34.8], [-1.16, 3.13, 34.67], [0.78, 2.74, 34.31], [-2.46, 6.67, 33.72], [-5.96, 7.91, 33.78], [2.1, 5.25, 33.83], [-4.99, 5.34, 33.48], [-3.07, 4.92, 33.04], [-1.3, 4.04, 32.86], [-3.87, 8.57, 32.14], [-2.04, 7.91, 32.22], [-0.12, 7.35, 31.95], [-3.9, 11.44, 31.21], [0.87, 4.62, 31.69], [-2.48, 6.07, 31.21], [1.51, 1.96, 31.22], [-4.32, 9.65, 30.33], [-1.74, 9.37, 30.88]], "relaxed_positions_A": [[-1.92, 6.06, 7.95], [-3.84, 5.74, 9.25], [0.0, 7.66, 10.6], [-1.92, 3.84, 11.96], [-1.92, 5.76, 13.31], [-3.84, 5.76, 14.67], [-3.84, 3.84, 16.03], [-1.92, 3.84, 17.39], [-1.92, 5.76, 18.74], [-3.84, 5.76, 20.1], [-3.84, 3.84, 21.46], [-1.92, 3.84, 22.82], [-1.92, 5.76, 24.17], [-3.87, 5.77, 25.58], [-0.01, 7.62, 26.87], [-1.92, 3.95, 28.24], [-2.73, 5.8, 29.54], [-1.93, 7.53, 7.73], [-1.92, 5.5, 6.58], [-5.76, 6.06, 7.95], [-3.84, 9.58, 9.25], [-3.84, 7.66, 10.6], [-1.92, 7.68, 11.96], [-5.76, 5.76, 13.31], [-3.84, 9.6, 14.67], [-3.84, 7.68, 16.03], [-1.92, 7.68, 17.39], [-5.76, 5.76, 18.74], [-3.84, 9.6, 20.1], [-3.84, 7.68, 21.46], [-1.92, 7.68, 22.82], [-5.76, 5.76, 24.17], [-3.84, 9.6, 25.5], [-3.93, 7.74, 26.93], [-1.96, 7.62, 28.23], [-5.13, 5.66, 29.42], [-5.77, 7.53, 7.73], [-1.92, 9.34, 6.58], [1.92, 2.22, 7.95], [-0.0, 1.9, 9.25], [-3.84, 11.5, 10.6], [-5.76, 7.68, 11.96], [-5.76, 9.6, 13.31], [0.0, 1.92, 14.67], [0.0, 0.0, 16.03], [-5.76, 7.68, 17.39], [-5.76, 9.6, 18.74], [0.0, 1.92, 20.1], [-7.68, 7.68, 21.46], [-5.76, 7.68, 22.82], [-5.76, 9.6, 24.17], [0.0, 1.94, 25.56], [-3.85, 11.49, 26.85], [-5.88, 7.66, 28.38], [0.32, 1.14, 30.21], [1.91, 3.69, 7.73], [-5.76, 9.34, 6.58], [-1.92, 2.22, 7.95], [-0.0, 5.74, 9.25], [0.0, 3.82, 10.6], [1.92, 3.84, 11.96], [1.92, 5.76, 13.31], [0.0, 5.76, 14.67], [0.0, 3.84, 16.03], [1.92, 3.84, 17.39], [-1.92, 1.92, 18.74], [0.0, 5.76, 20.1], [0.0, 3.84, 21.46], [1.92, 3.84, 22.82], [1.92, 5.76, 24.17], [0.03, 5.74, 25.5], [0.03, 3.88, 26.93], [1.98, 3.85, 28.26], [-1.65, 2.03, 29.45], [-1.93, 3.69, 7.73], [1.92, 5.5, 6.58], [-1.62, 2.55, 49.22], [0.0, 1.63, 48.67], [-5.99, 9.17, 49.42], [-1.3, 5.41, 48.45], [-5.07, 6.88, 48.19], [3.66, 3.76, 47.93], [-3.88, 4.21, 47.88], [-1.94, 3.75, 47.59], [-0.13, 2.87, 47.16], [-2.74, 7.49, 46.95], [-0.94, 6.55, 46.86], [1.0, 6.13, 46.54], [-5.95, 6.24, 45.93], [2.03, 3.72, 45.88], [-1.61, 4.88, 45.96], [-4.71, 8.78, 45.41], [-2.76, 8.35, 45.13], [-0.99, 7.47, 45.06], [0.32, 0.56, 44.44], [-5.58, 7.34, 44.3], [-3.65, 6.89, 44.05], [0.85, 3.24, 43.52], [-2.67, 4.42, 43.51], [-2.36, 9.45, 43.49], [-1.7, 1.95, 42.97], [0.24, 1.51, 42.7], [-5.66, 8.29, 42.56], [-0.53, 5.24, 42.04], [1.25, 4.34, 41.9], [3.19, 3.89, 41.63], [-3.83, 4.08, 41.11], [-3.51, 9.1, 41.09], [0.64, 2.61, 41.07], [-2.54, 6.63, 40.55], [-0.6, 6.19, 40.28], [1.18, 5.28, 40.14], [-5.21, 6.08, 39.62], [-3.43, 5.18, 39.48], [-1.49, 4.73, 39.22], [-4.67, 8.76, 38.69], [-0.51, 2.26, 38.67], [-0.2, 7.29, 38.66], [-7.22, 7.47, 38.13], [-5.28, 7.03, 37.86], [-3.5, 6.12, 37.73], [1.63, 3.08, 37.2], [-4.26, 9.86, 37.07], [-2.33, 9.41, 36.8], [-1.67, 1.91, 36.27], [-1.35, 6.94, 36.26], [-4.88, 8.13, 36.24], [-0.35, 4.47, 35.72], [1.58, 4.02, 35.46], [-4.33, 10.82, 35.31], [-3.02, 3.93, 34.87], [-1.26, 3.02, 34.69], [0.67, 2.63, 34.32], [-2.47, 6.53, 33.76], [-6.12, 7.77, 33.56], [2.0, 5.13, 33.85], [-5.07, 5.24, 33.59], [-3.18, 4.84, 33.1], [-1.45, 3.9, 32.91], [-3.94, 8.44, 32.27], [-2.15, 7.86, 32.27], [-0.23, 7.3, 32.02], [-4.04, 11.41, 31.17], [0.7, 4.49, 31.76], [-2.5, 5.99, 31.23], [1.4, 1.94, 31.19], [-4.57, 9.72, 30.04], [-1.75, 9.36, 31.0]], "largest_force_eV_per_A": 0.065}, "notes_on_the_results": {"warnings": ["Alone, the slab of Si has states deep in its gap, as a face that isn't fully reconstructed does. Its bare levels, the dipole and the work may therefore be far from a real surface's, and so may the line-up where the crystals hardly bond.", "The joined cell has rearranged, moving an atom of Si in Si by 1.9 Å, and another search could end elsewhere.", "The crystals have begun to react or mix, and the values include that. These atoms have lost at least half of their shortest bonds to their own crystal, and are bonded to the other: 1 Sb of BaSb₂O₆ (from O to Si) and 1 O of BaSb₂O₆ (from Sb to Si)."]}, "run_times": ["structure search with the learned potential PET-MAD and D3 (148 atoms): 388 s on 16 vCPUs (AMD EPYC).", "r²SCAN+rVV10 potentials and edges of a bulk crystal in our DFT code, 2 runs (2 to 9 atoms): 5 s each on 16 vCPUs (AMD EPYC, Intel Xeon).", "HSE06 band edges of a bulk crystal in our DFT code, 2 runs (2 to 9 atoms): 6 to 8 s each on 16 vCPUs (AMD EPYC, Intel Xeon).", "r²SCAN+rVV10 relaxation of a slab in our DFT code, 3 runs (72 to 148 atoms): 42 to 651 s each on 16 vCPUs (AMD EPYC).", "r²SCAN+rVV10 single point of a slab in our DFT code, 3 runs (72 to 148 atoms): 16 to 99 s each on 16 vCPUs (AMD EPYC)."]}